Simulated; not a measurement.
{"material": "amorphous As₃₄Si₉Se₃₉.₉Te₁₇.₁", "family": "chalcogenide glasses", "design": {"Ge": 0, "As": 34, "Sb": 0, "Si": 9, "Ga": 0, "chalcogens": {"Se": 70, "Te": 30}}, "nominal_atomic_percent": {"As": 34, "Si": 9, "Se": 39.9, "Te": 17.1}, "method": "One small cell of this glass, which a learned potential quenched from the melt. r²SCAN-D3 in the DFT code relaxed the atoms without spin, in a cell whose volume the potential had set, and HSE06 was run on the result. A gap lies between a cell's highest filled and lowest empty levels at Γ. The gap without tail states leaves about four orbitals per hundred atoms out of each band. The formation energy is from the elements' crystals, with no correction. The quench is many orders of magnitude faster than any real melt's, and the glass has no hydrogen or pores, so a deposited film may be denser or lighter. This composition may crystallise or unmix when it is really melted. In tests r²SCAN-D3 lowered the potential's resting cells by 20 to 75 meV/atom, so the potential's structures are approximate.", "check_against_measurements": "None of these values has been checked against measurements.", "atoms_in_the_cell": {"As": 28, "Se": 33, "Si": 8, "Te": 14}, "shows_crystalline_order": false, "formation_energy_ev_per_atom": -0.073, "r2scan_gap_ev": 0.971, "r2scan_gap_without_tail_states_ev": 1.489, "hse06_gap_ev": 1.342, "hse06_gap_without_tail_states_ev": 1.955, "relaxation": {"converged": true, "steps": 9, "energy_change_ev": -1.072, "largest_force_left_ev_per_angstrom": 0.05}, "structure_from_the_learned_potential": {"cubic_cell_side_angstrom": 13.817, "positions_angstrom": {"As": [[4.536, 12.748, 5.484], [2.994, 6.461, 0.462], [7.156, 7.124, 9.461], [10.987, 9.679, 9.793], [3.685, 4.577, 11.269], [4.038, 9.841, 0.931], [10.823, 9.819, 3.054], [10.685, 13.788, 0.078], [0.42, 12.263, 8.037], [5.943, 11.106, 0.033], [1.639, 3.095, 11.391], [11.333, 6.115, 8.404], [1.334, 1.359, 5.38], [1.36, 6.26, 5.574], [5.877, 9.163, 4.73], [3.655, 8.755, 5.847], [9.016, 12.18, 1.109], [7.411, 3.677, 10.661], [4.469, 8.073, 13.036], [6.518, 1.297, 7.791], [13.54, 1.749, 3.512], [4.75, 12.247, 11.988], [11.011, 2.635, 7.565], [6.045, 12.743, 8.506], [9.636, 3.664, 2.076], [0.046, 0.041, 9.937], [5.394, 13.106, 1.402], [9.654, 4.102, 13.445]], "Se": [[12.609, 10.592, 4.482], [9.889, 1.359, 5.8], [2.3, 10.183, 4.451], [4.086, 6.531, 2.634], [13.643, 9.901, 0.017], [10.097, 8.176, 8.102], [5.971, 11.442, 4.035], [13.198, 8.781, 10.207], [8.096, 2.458, 12.642], [13.365, 6.511, 13.197], [0.3, 4.584, 10.027], [4.107, 4.413, 13.641], [9.368, 8.729, 4.676], [13.465, 13.721, 6.278], [7.583, 0.296, 1.408], [7.349, 8.137, 1.454], [3.731, 10.187, 7.832], [9.707, 4.654, 7.357], [12.498, 3.75, 4.343], [2.986, 8.801, 11.243], [0.355, 8.046, 6.895], [0.216, 7.085, 3.584], [1.089, 12.501, 11.65], [9.955, 1.29, 9.347], [10.613, 5.585, 10.657], [9.882, 12.038, 3.319], [5.15, 2.802, 10.56], [7.306, 5.659, 4.363], [4.243, 0.348, 13.372], [6.593, 9.371, 10.182], [12.823, 13.232, 1.036], [4.902, 6.685, 8.633], [11.142, 12.418, 11.911]], "Si": [[4.492, 8.768, 9.479], [13.122, 11.967, 12.97], [12.549, 8.502, 12.396], [8.76, 0.525, 7.573], [5.293, 8.469, 2.48], [0.364, 9.0, 4.81], [8.513, 7.203, 3.207], [12.585, 5.01, 11.651]], "Te": [[7.05, 5.999, 11.825], [10.559, 6.113, 2.254], [2.66, 13.499, 3.661], [6.958, 13.18, 10.919], [12.005, 2.956, 13.013], [1.239, 2.964, 1.711], [13.79, 4.16, 6.497], [10.094, 8.76, 12.547], [2.204, 1.432, 9.438], [8.331, 11.861, 7.488], [3.63, 2.243, 2.832], [5.999, 1.098, 5.254], [7.068, 4.005, 2.422], [11.72, 11.542, 7.894]]}}, "structure_relaxed_by_dft": {"cubic_cell_side_angstrom": 13.817, "positions_angstrom": {"As": [[4.374, 12.815, 5.489], [3.045, 6.583, 0.445], [6.976, 6.83, 9.149], [10.613, 9.654, 10.073], [3.749, 4.453, 11.245], [4.093, 9.858, 0.973], [10.801, 9.8, 3.124], [10.741, 13.768, 0.109], [0.364, 12.356, 7.783], [5.986, 11.152, 0.058], [1.799, 2.884, 11.279], [11.294, 6.215, 8.501], [1.227, 1.367, 5.257], [1.461, 6.295, 5.637], [5.778, 9.13, 4.853], [3.565, 8.767, 5.929], [9.098, 12.11, 1.098], [7.44, 3.562, 10.695], [4.618, 8.132, 13.048], [6.4, 1.213, 7.855], [13.492, 1.885, 3.361], [4.72, 12.371, 12.088], [10.976, 2.747, 7.36], [6.141, 12.639, 8.541], [9.674, 3.687, 2.089], [0.118, 0.067, 9.729], [5.476, 13.069, 1.551], [9.737, 4.105, 13.479]], "Se": [[12.748, 10.636, 4.262], [9.626, 1.573, 5.733], [2.278, 10.161, 4.456], [4.203, 6.561, 2.592], [13.601, 9.927, 13.751], [9.695, 8.012, 8.459], [6.081, 11.502, 4.48], [12.87, 8.86, 10.221], [8.097, 2.487, 12.773], [13.443, 6.495, 13.161], [0.322, 4.387, 10.054], [3.991, 4.433, 13.668], [9.605, 8.615, 4.888], [13.231, 0.071, 6.16], [7.721, 0.222, 1.49], [7.504, 8.377, 1.681], [3.564, 10.186, 7.907], [9.781, 4.86, 7.175], [12.413, 3.768, 4.438], [3.085, 8.887, 11.29], [0.314, 8.07, 6.871], [0.337, 6.975, 3.602], [1.022, 12.324, 11.367], [10.0, 1.506, 9.231], [10.67, 5.338, 10.677], [9.844, 11.985, 3.371], [5.176, 2.615, 10.791], [7.379, 5.639, 4.351], [4.229, 0.348, 13.622], [6.621, 9.117, 9.857], [12.939, 13.208, 0.924], [4.534, 6.635, 8.439], [11.155, 12.627, 11.802]], "Si": [[4.411, 8.67, 9.414], [13.11, 11.984, 12.807], [12.466, 8.437, 12.429], [8.704, 0.612, 7.593], [5.368, 8.543, 2.549], [0.325, 8.941, 4.762], [8.672, 7.225, 3.323], [12.648, 4.913, 11.694]], "Te": [[7.007, 5.947, 11.619], [10.651, 6.136, 2.226], [2.647, 13.585, 3.485], [7.003, 13.104, 10.968], [12.109, 2.932, 13.167], [1.315, 3.028, 1.606], [0.011, 4.203, 6.477], [10.022, 8.66, 12.638], [2.399, 1.334, 9.271], [8.516, 11.924, 7.573], [3.657, 2.301, 2.915], [6.036, 0.996, 5.247], [7.125, 4.334, 2.162], [11.698, 11.646, 8.162]]}}, "run_times": ["a learned potential's quench at 0.5 K/ps in LAMMPS, 4 melts to a run, 4 runs (399 to 401 atoms): 6,061 to 6,212 s each on 4 vCPUs (AMD EPYC).", "a learned potential's quench of 6 small cells in LAMMPS (82 atoms): 209 s on 4 vCPUs (AMD EPYC).", "r²SCAN-D3 relaxation, 6 runs (77 to 83 atoms): 101 to 244 s each on 16 vCPUs (AMD EPYC, Intel Xeon).", "r²SCAN-D3 single point, 6 runs (77 to 83 atoms): 9 to 16 s each on 16 vCPUs (AMD EPYC).", "HSE06 single point, 6 runs (77 to 83 atoms): 24 to 73 s each on 16 vCPUs (AMD EPYC, Intel Xeon)."]}